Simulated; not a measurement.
{"property": "local vibrational modes of a defect", "host": "θ-Al₂O₃", "formula": "Al2O3", "defect": "a vacancy of Al paired with an interstitial H", "symbol": "v_Al–H_i", "charge": "-1", "space_group_of_the_host": "C2/m", "series": ["Local modes of an interstitial H paired with another defect, in θ-Al₂O₃", "Local modes of v_Al–H_i in θ-Al₂O₃, by charge", "Local modes of v_Al–H_i(-1) across hosts"], "method": "Every value is calculated by DFT, and not measured, in the plane-wave PAW program VASP 6.6.1, and is in the meta-GGA r²SCAN unless it's under another method's name. The cell has 100 sites, on the lattice of r²SCAN in our DFT code, with one mean-value k-point, a cutoff of 500 eV and the PAW files Al, H_GW and O_GW_new. Its charge has a uniform background, and its forces no correction for that. Each run began with a rough one in PBEsol, from neutral atoms, whose mismatch in charge can set off a BRMIX warning there. The form and spin that it starts from were the lowest at this charge in HSE06, in a search of many sites, shapes and spins in our DFT code, on an earlier build, in which this charge is stable for some Fermi levels. That leaves out states whose carrier spreads into the host's bands. Such a search misses a lower form in about 4% of cases. r²SCAN relaxed that start, and moved the light atom (H#1) by ±0.02 Å along three axes. The other force constants began as the perfect supercell's in r²SCAN, with guessed springs for new bonds. Those that a local mode needs were then calculated, by further moves along it, until at least 95% of it lay along calculated moves. That analysis is by our own code. To compare methods, the screened hybrid HSE06 and the GGAs PBEsol and RPBE were each set to relax the defect in that cell, and to move it there along the highest of those modes, up to three (only the highest of a degenerate set), allowing for a small change in their shape. All keep that one lattice. Each method's own would change its values. A stretch's anharmonic levels solve Schrödinger's equation on r²SCAN's curve along that mode alone. That leaves out its coupling to bends, rotation and the neighbours' own motion, which matters most for H between two atoms or in a strong hydrogen bond. There is no dispersion term, spin–orbit coupling, temperature or zero-point expansion of the lattice.", "lab_check": "For modes of H, r²SCAN passed a check against 43 measured lines, mostly stretches, in Si, Ge, III–V and II–VI compounds and oxides. Taking the anharmonic fundamental where one is given, it was 3.3% off on average and 12% at worst, and its changes between defects in one host were 15% off, with the right sign in all 61 that were over 3%. Ten of those stretches have only a harmonic value, which was 5% too high on average. With the same anharmonic shifts, HSE06 was about 4% off (mostly too high), PBEsol 6% (mostly too low) and RPBE 3%. Over both H and heavier atoms, 45 isotope shifts were 4.6% off. Most of the measured lines were read in abstracts, reviews and tables, and no mode in a gap of the host's bands was among them.", "known_error": "In 95 defects in oxides, nitrides and other crystals with wide gaps, a cell of about twice this size changed local modes by 0.5% on average and 2.6% at most, but for one that relaxed otherwise. A 2×2×2 k-mesh changed those of about 120 defects by 0.2% on average and 3% at most. Harder PAW files at 950 eV changed 115 defects' modes by 0.5% on average and 7% at most. Moving every atom changed three defects' by at most 0.2%. A mode near a band's edge can count as local in one cell and not in another, and one can be missed if it's weakly localised, above all in a gap, or if it lies mostly on a displaced neighbour. Under 1,000 cm⁻¹ HSE06's values, which come from its forces, are now and then rough. ", "definitions": "A local mode here lies outside the perfect crystal's phonon bands (over 1% above their top, or in a gap and 2.5% clear of them), and has at least 30% of its kinetic energy on the light atoms and their neighbours. The defect's other atoms may have modes of their own, which are given apart, and only where they were calculated and lie over 2% above the bands. The point group is that of the atoms within about 3 Å of the defect, to 0.05 Å. Modes that it makes degenerate are given as one, at their mean, since the cell's shape and its k-points can split them, and can lower the point group too. Wavenumbers are harmonic unless they're called anharmonic, and are for each element's commonest isotope. Whether a mode shows in infrared absorption or Raman scattering isn't calculated. A light atom's force constants and own wavenumbers are with every other atom held, along its three principal axes, and aren't lines of a spectrum. Its quartiles are those of the wavenumbers among which its kinetic energy along that axis is shared once all atoms move. Inside the host's bands these are rough, since they rest mostly on the perfect crystal's force constants, and are no sharp lines. A small v is a vacancy.", "structure_in_r²SCAN": {"shape": "One Al lies between the sites, with 6 O at 1.87 to 1.97 Å. One H lies between the sites, with 1 O at 0.97 Å. A 4-fold site of Al is empty, 1.69 Å from the Al and 4.35 Å from the H. A 4-fold site of Al is empty, 1.80 Å from the Al and 0.91 Å from the H. The two empty sites are 3.49 Å apart. Those two atoms are 2.67 Å apart.", "point_group": "Cs", "atoms_Å": {"H#1": "0.000 0.000 0.000", "O#2": "-0.404 0.000 -0.882", "Al#3": "0.707 0.000 2.572", "O#4": "1.011 1.371 1.281", "O#5": "1.841 0.000 5.929"}, "largest_force_left_eV/Å": 0.008}, "electrons_in_r²SCAN": {"net_spin_μB": 1, "moments_in_the_atoms'_spheres_μB": {"O#5": 0.72}, "least_gap_within_one_spin_at_the_k_point_eV": 1.06, "energies_of_other_net_spins_above_it_unrelaxed_eV": {"3 μB": 6.35}}, "top_of_the_host's_phonon_bands_in_r²SCAN": "955 cm⁻¹, from the force constants of a perfect cell of 190 sites. Those lack the long-range field of the longest longitudinal optical waves, which may lie higher, or in a gap. Without that field a gap among the optical bands can also close, and a mode in it then isn't listed.", "local_modes": [{"r²SCAN_wavenumber_cm⁻¹": 3633, "degeneracy": 1, "lies": "280% above the host's phonon bands", "motion": "It mainly stretches O#2–H#1.", "shares_of_its_kinetic_energy": {"H#1": 0.94, "O#2": 0.06}, "moves_for_a_longest_of_1": {"H#1": "0.40 0.00 0.92", "O#2": "-0.02 0.00 -0.06"}, "changes_of_bonds_with_those_moves": {"H#1–O#2": 1.06}, "isotopes_in_r²SCAN": [{"change": "D in place of H at H#1", "wavenumber_cm⁻¹": 2644, "shift_cm⁻¹": -988.9, "ratio_of_H's_to_D's": 1.374}, {"change": "¹⁸O in place of ¹⁶O at O#2", "wavenumber_cm⁻¹": 3622, "shift_cm⁻¹": -11.6}], "anharmonic_in_r²SCAN": {"fundamental_cm⁻¹": 3451, "change_from_the_harmonic_%": -5.0, "first_overtone_cm⁻¹": 6711, "fundamental_with_D_cm⁻¹": 2549, "ratio_of_H's_to_D's": 1.354, "change_in_O#2–H#1_in_Å_and_energy_in_eV": ["-0.252 2.922", "-0.126 0.501", "0.000 0.000", "0.126 0.274", "0.252 0.833", "0.378 1.446", "0.504 2.010"]}, "by_method_cm⁻¹": {"r²SCAN": 3633, "HSE06": 3693, "PBEsol": 3451, "RPBE": 3556}, "methods'_range_as_%_of_their_mean": 6.8}], "light_atoms_in_r²SCAN": [{"atom": "H#1", "neighbours_Å": {"O#2": 0.971}, "nearest_N_O_or_F_that_it_faces": "O#4, at 2.13 Å from it and 2.93 Å from O#2, with an angle of 138° at the H", "principal_axes": [{"axis": "-0.39 0.00 -0.92", "force_constant_eV/Å²": 46.2, "own_wavenumber_cm⁻¹": 3529, "quartiles_cm⁻¹": [3630, 3630, 3630]}, {"axis": "0.00 -1.00 0.00", "force_constant_eV/Å²": 2.92, "own_wavenumber_cm⁻¹": 888, "quartiles_cm⁻¹": [880, 960, 960]}, {"axis": "-0.92 0.01 0.39", "force_constant_eV/Å²": 1.66, "own_wavenumber_cm⁻¹": 669, "quartiles_cm⁻¹": [580, 700, 740]}], "harmonic_zero_point_energy_saved_by_D_meV": 89}], "bonds_by_method_Å": {"H#1–O#2": {"r²SCAN": 0.971, "HSE06": 0.967, "PBEsol": 0.986, "RPBE": 0.976}, "H#1···O#4": {"r²SCAN": 2.131, "HSE06": 2.131, "PBEsol": 2.1, "RPBE": 2.106}}, "host_crystal": {"primitive_cell_Å": ["0.0000 2.9100 0.0000", "-1.3533 0.0000 5.4554", "5.9045 -1.4550 -0.0128"], "supercell_matrices": {"100 sites": [[-2, 1, 1], [-3, -1, -1], [0, -2, 0]]}}, "run_times": ["r²SCAN relaxation, force constants and local modes, in VASP, in the small cell (100 atoms): 4,766 s on 16 vCPUs (AMD EPYC).", "HSE06 relaxation and displacements, in VASP, in the small cell (100 atoms): 1,946 s on 32 vCPUs (AMD EPYC).", "PBEsol relaxation and displacements, in VASP, in the small cell (100 atoms): 421 s on 16 vCPUs (AMD EPYC).", "RPBE relaxation and displacements, in VASP, in the small cell (100 atoms): 547 s on 16 vCPUs (AMD EPYC).", "r²SCAN single point at another spin, in VASP, in the small cell (100 atoms): 300 s on 16 vCPUs (Intel Xeon)."]}